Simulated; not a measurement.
{"material": "Pbcm CaNb₂O₄(100) on F-43m GaAs(110)", "family": "junctions of semiconductors and insulators", "design": {"substrate": "GaAs", "film": "CaNb2O4", "fit": 1}, "method": "One abrupt interface between two stoichiometric slabs in vacuum, at 0 K, with the film strained to the substrate. Indices are on the axes of each space group's standard setting. Each crystal was relaxed beforehand in r²SCAN+rVV10 in VASP. The learned potential PET-MAD ranked its faces and endings, and with D3 chose the arrangement, and but for magnetic metals and some other magnets set the film's thinning and inner displacements and each slab's far face, which DFT holds as they are. r²SCAN+rVV10 in our DFT code (PAW, 480 eV, dipole correction) relaxed up to 6 Å on each side of the interface, and the same atoms of each slab alone, for up to three pairs of endings. The values are those of the pair with the highest work of separation less the cost of its two cuts, which is the potential's less what the bare slabs gain in DFT. That pair's bare film is then compared, by its shape, with a table, made once beforehand, of the substrates that this library's calculations relaxed for the same cut of its face. Here the most like of them lies clearly above the lowest in a cell that tiles this one, of those with no more paired anions. So the film is also started from that lowest slab, strained to fit, and relaxed and run in the same way as the search's. It ends 0.24 J/m² lower, so the work of separation, the film's bare levels and the dipole are that film's. The field that carries the film's band edges to the interface in the joined cell is still fitted with the search's own film. Band edges are those of the unstrained bulk crystals in HSE06, plus any spin–orbit shift, lined up by the atoms' potentials in each slab's middle, and followed to the interface along any field there. The spin–orbit shifts of GaAs and CaNb₂O₄ are from r²SCAN in VASP.", "check_against_measurements": {"summary": "The valence offsets were compared with published measurements on 103 pairs, whatever face was measured, and the conduction offsets on 40, many of them derived from measured gaps. They were 0.91 and 0.93 eV off (root mean square). Half of the valence offsets were within 0.38 eV, but 19 missed by over 1 eV, and the worst by 3.9 eV. Sorted afterwards, those with a face that is said to be made neutral by a partly filled plane, or with a warning of a field, did no better than predicting no change, and those with a gap of over 6 eV were about 1.2 eV off. The work and the dipole are unchecked. About a fifth of the library was added after this comparison: most of its magnets, ordered alloys and semimetals, every crystal of over 24 atoms, and those with Pr, Nd or a noble gas.", "properties": {"valence offset": {"bar": "missed, with a mean error in a change of 0.92 eV, against a bar of 0.35 and 1.76 for predicting no change", "least_change_taken_as_resolved": "0.95 eV"}, "conduction offset": {"bar": "missed, with a mean error in a change of 0.70 eV, against a bar of 0.35 and 1.42 for predicting no change", "least_change_taken_as_resolved": "0.95 eV"}}}, "known_limit": "Our DFT code often warns that a k-mesh, which is shifted off Γ, lacks the crystal's symmetry. For 107 bulk crystals with that warning, the HSE06 gaps were within 0.1 eV of VASP's. Its effect on the slabs is untested.", "warnings": ["Only those faces of CaNb₂O₄ that have small cells were tried, so it may have one of lower energy.", "Nothing tests how far the two crystals would react in time, or whether this interface could be grown. Other faces, endings or oxygen contents can give very different values."], "caution": "Some of these results are doubtful; see the notes after them.", "substrate": {"formula": "GaAs", "space_group": "F-43m", "lattice_lengths_A": [5.65, 5.65, 5.65], "face": "(110)", "cells_in_the_ending": 1, "outer_planes_before_relaxing": "GaAs, GaAs at 2.0 Å", "on_the_relaxed_bare_face": "each element's outermost atom lies at a depth of 0.0 Å for As and 0.7 Å for Ga", "hse06_gap_eV": 1.31, "r2scan_rvv10_gap_without_spin_orbit_coupling_eV": 1.02, "spin_orbit_coupling_included": true, "bare_ionisation_energy_eV": 5.17, "bare_electron_affinity_eV": 3.87}, "film": {"formula": "CaNb2O4", "space_group": "Pbcm", "lattice_lengths_A": [5.048, 11.88, 5.831], "face": "(100)", "cells_in_the_ending": 1, "outer_planes_before_relaxing": "Nb₂, O₄ at 0.8 Å, Ca₂Nb₂ at 2.4 Å (the cut goes through a plane of O₈, and leaves it partly filled, with O₄)", "on_the_relaxed_bare_face": "each element's outermost atom lies at a depth of 0.0 Å for O, 1.3 Å for Nb and 3.6 Å for Ca", "note": "The lattice lengths are the unstrained crystal's, and the bare levels the strained film's.", "hse06_gap_eV": 2.09, "r2scan_rvv10_gap_without_spin_orbit_coupling_eV": 1.5, "spin_orbit_coupling_included": true, "bare_ionisation_energy_eV": 4.09, "bare_electron_affinity_eV": 2.0}, "fit": "1 cell of CaNb₂O₄(100) on 3 of GaAs(110), with [001] along [001], in 67.7 Å² and 212 atoms; the film is strained by +0.9% and −3.1% in the plane and +0.8% along its normal", "values": {"valence_offset_eV": 0.63, "conduction_offset_eV": 1.42, "work_of_separation_J_per_m2": 0.79, "shortest_distance_across_A": 2.59, "interface_dipole_eV": -0.45, "alignment": "staggered (type II), with the lower conduction edge in GaAs and the higher valence edge in CaNb₂O₄"}, "standard_errors": {}, "definitions": {"valence_offset_eV": "The film's valence edge less the substrate's.", "conduction_offset_eV": "The film's conduction edge less the substrate's.", "work_of_separation_J_per_m2": "The energy to part the interface into two relaxed slabs, with the film still strained.", "shortest_distance_across_A": "The shortest distance between an atom of the substrate and one of the film.", "interface_dipole_eV": "How far joining raises the film's levels against the substrate's, from where a common vacuum level puts them."}, "search": ["the learned potential PET-MAD, with D3's dispersion, relaxed 32 placings of 2 pairs of endings, and has a work of separation of 1.02 J/m² for this one, against its own bare slabs", "GaAs ends, before relaxing and in one cell of its face, in GaAs, GaAs at 2.0 Å", "CaNb₂O₄ ends, before relaxing and in one cell of its face, in Nb₂, O₄ at 0.8 Å, Ca₂Nb₂ at 2.4 Å (the cut goes through a plane of O₈, and leaves it partly filled, with O₄)"], "other_endings": ["with CaNb₂O₄ ending in Nb₂, O₄ at 0.8 Å, Ca₂ at 1.8 Å, Nb₂ at 2.5 Å (the cut goes through a plane of O₈, and leaves it partly filled, with O₄), the search's own cells rank 0.44 J/m² behind in the same DFT, and that pair was taken no further"], "bonding": "shortest distance across 2.59 Å (Nb–Ga, the film's atom first); contacts within 1.17 times their covalent radii and 0.7 Å of both atoms' shortest: Nb–Ga 3.0 per nm² at 2.59–2.99 Å, Nb–As 4.4 per nm² at 2.77–3.24 Å", "structure": {"cell_A": [[0.0, 5.65, 0.0], [-11.985, 0.0, 0.0], [0.0, 0.0, 64.8]], "symbols": "Ga As Ga As Ga As Ga As Ga As Ga As Ga As Ga As Ga As Ga As Ga As Ga As Ga As Ga As Ga As Ga As Ga As Ga As Ga As Ga As Ga As Ga As Ga As Ga As Ga As Ga As Ga As Ga As Ga As Ga As Ga As Ga As Ga As Ga As Ga As Ga As Nb Nb O O O O Ca Ca Nb Nb O O O O O O O O Nb Nb Ca Ca Nb Nb O O O O O O O O Nb Nb Ca Ca Nb Nb O O O O O O O O Nb Nb Ca Ca Nb Nb O O O O O O O O Nb Nb Ca Ca Nb Nb O O O O O O O O Nb Nb Ca Ca Nb Nb O O O O O O O O Nb Nb Ca Ca Nb Nb O O O O O O O O Nb Nb Ca Ca Nb Nb O O O O O O O O Nb Nb Ca Ca Nb Nb O O O O O O O O Nb Nb Ca Ca O O O O Nb Nb", "substrate_atoms": 72, "positions_from_the_learned_potential_A": [[-6.0, 2.42, 7.47], [-8.0, 1.23, 6.8], [-7.99, 0.01, 8.96], [-6.0, 4.25, 9.06], [-5.99, 2.81, 11.05], [-7.99, 1.39, 11.02], [-7.99, 0.0, 13.04], [-5.99, 4.24, 13.04], [-5.99, 2.82, 15.03], [-7.99, 1.41, 15.03], [-7.99, 0.0, 17.03], [-5.99, 4.24, 17.03], [-5.99, 2.82, 19.03], [-7.99, 1.41, 19.03], [-7.99, 0.0, 21.03], [-5.99, 4.24, 21.03], [-5.99, 2.82, 23.02], [-7.99, 1.41, 23.02], [-7.98, 5.58, 24.93], [-5.95, 4.25, 25.01], [-6.03, 2.89, 27.03], [-7.98, 1.47, 26.8], [-7.98, 0.26, 28.78], [-6.17, 4.11, 29.15], [-2.0, 2.42, 7.47], [-4.0, 1.23, 6.8], [-4.0, 0.01, 8.96], [-2.0, 4.25, 9.06], [-2.0, 2.81, 11.05], [-4.0, 1.39, 11.02], [-3.99, 0.0, 13.04], [-2.0, 4.24, 13.04], [-2.0, 2.82, 15.03], [-3.99, 1.41, 15.03], [-3.99, 0.0, 17.03], [-2.0, 4.24, 17.03], [-2.0, 2.82, 19.03], [-3.99, 1.41, 19.03], [-3.99, 0.0, 21.03], [-2.0, 4.24, 21.03], [-2.0, 2.82, 23.02], [-3.99, 1.41, 23.02], [-3.96, 0.03, 25.04], [-2.0, 4.2, 25.1], [-2.0, 2.83, 27.19], [-4.02, 1.41, 27.11], [-4.02, 5.23, 28.72], [-2.01, 4.02, 29.4], [-9.99, 2.42, 7.47], [-0.01, 1.23, 6.8], [-0.0, 0.01, 8.96], [-9.99, 4.25, 9.06], [-9.99, 2.81, 11.05], [-0.0, 1.39, 11.02], [-11.98, 0.0, 13.04], [-9.99, 4.24, 13.04], [-9.99, 2.82, 15.03], [0.0, 1.41, 15.03], [0.0, 0.0, 17.03], [-9.99, 4.24, 17.03], [-9.99, 2.82, 19.03], [-11.98, 1.41, 19.03], [-11.98, 0.0, 21.03], [-9.99, 4.24, 21.03], [-9.99, 2.82, 23.02], [0.0, 1.41, 23.02], [-0.04, 0.02, 25.03], [-10.03, 4.25, 25.01], [-9.95, 2.84, 26.98], [-11.96, 1.39, 27.1], [-0.02, 5.2, 28.71], [-9.83, 4.09, 29.08], [-2.28, 2.11, 58.0], [-2.28, 4.93, 58.0], [-3.58, 0.7, 57.29], [-0.98, 3.52, 57.29], [-0.94, 0.7, 57.27], [-3.62, 3.52, 57.26], [-11.16, 0.69, 55.67], [-5.38, 3.51, 55.66], [-2.31, 0.7, 55.56], [-2.24, 3.52, 55.56], [-9.63, 4.92, 54.73], [-9.62, 2.12, 54.73], [-6.91, 4.94, 54.73], [-6.91, 2.09, 54.73], [-0.93, 4.96, 54.73], [-0.93, 2.08, 54.73], [-3.62, 4.91, 54.72], [-3.62, 2.13, 54.73], [-8.22, 3.52, 53.95], [-8.31, 0.69, 53.95], [-11.29, 3.52, 53.75], [-5.25, 0.69, 53.75], [-2.28, 2.11, 53.01], [-2.28, 4.93, 53.01], [-9.54, 3.52, 52.28], [-7.0, 0.69, 52.28], [-6.96, 3.52, 52.27], [-9.58, 0.69, 52.27], [-3.59, 0.69, 52.17], [-0.96, 3.52, 52.17], [-1.0, 0.69, 52.16], [-3.56, 3.52, 52.16], [-8.27, 2.11, 51.42], [-8.27, 4.93, 51.42], [-11.23, 0.69, 50.68], [-5.31, 3.52, 50.68], [-2.32, 0.7, 50.5], [-2.23, 3.52, 50.5], [-9.62, 4.91, 49.72], [-9.62, 2.14, 49.72], [-6.92, 4.95, 49.72], [-6.92, 2.08, 49.72], [-0.93, 4.95, 49.64], [-0.93, 2.08, 49.64], [-3.63, 4.91, 49.64], [-3.62, 2.13, 49.64], [-8.23, 3.52, 48.86], [-8.31, 0.7, 48.86], [-11.31, 3.52, 48.68], [-5.23, 0.69, 48.68], [-2.28, 2.11, 47.94], [-2.28, 4.93, 47.94], [-9.55, 3.52, 47.2], [-6.99, 0.69, 47.2], [-6.95, 3.52, 47.18], [-9.58, 0.69, 47.17], [-3.59, 0.69, 47.09], [-0.96, 3.52, 47.1], [-1.0, 0.69, 47.07], [-3.55, 3.52, 47.06], [-8.27, 2.11, 46.33], [-8.27, 4.93, 46.33], [-11.23, 0.69, 45.59], [-5.31, 3.52, 45.59], [-2.32, 0.7, 45.41], [-2.23, 3.52, 45.41], [-9.62, 4.91, 44.63], [-9.62, 2.14, 44.63], [-6.92, 4.95, 44.63], [-6.92, 2.08, 44.63], [-0.93, 4.95, 44.55], [-0.93, 2.08, 44.55], [-3.63, 4.91, 44.55], [-3.62, 2.13, 44.55], [-8.23, 3.52, 43.77], [-8.31, 0.7, 43.77], [-11.31, 3.52, 43.59], [-5.23, 0.69, 43.58], [-2.28, 2.11, 42.85], [-2.28, 4.93, 42.85], [-9.55, 3.52, 42.11], [-6.99, 0.69, 42.11], [-6.95, 3.52, 42.09], [-9.58, 0.69, 42.08], [-3.59, 0.69, 42.0], [-0.96, 3.52, 42.0], [-1.0, 0.69, 41.98], [-3.55, 3.52, 41.97], [-8.27, 2.11, 41.24], [-8.27, 4.93, 41.24], [-11.23, 0.69, 40.5], [-5.31, 3.52, 40.5], [-2.32, 0.7, 40.31], [-2.23, 3.52, 40.32], [-9.62, 4.91, 39.54], [-9.62, 2.14, 39.54], [-6.92, 4.95, 39.54], [-6.92, 2.08, 39.54], [-0.93, 4.95, 39.46], [-0.93, 2.08, 39.46], [-3.63, 4.91, 39.46], [-3.62, 2.13, 39.46], [-8.23, 3.52, 38.68], [-8.31, 0.7, 38.68], [-11.31, 3.52, 38.5], [-5.23, 0.69, 38.49], [-2.28, 2.11, 37.75], [-2.28, 4.93, 37.76], [-9.55, 3.52, 37.03], [-6.99, 0.69, 37.03], [-6.96, 3.52, 37.01], [-9.59, 0.69, 37.01], [-3.58, 0.69, 36.9], [-0.97, 3.52, 36.9], [-1.01, 0.69, 36.89], [-3.54, 3.52, 36.89], [-8.27, 2.1, 36.18], [-8.27, 4.93, 36.18], [-11.24, 0.69, 35.42], [-5.29, 3.51, 35.43], [-2.32, 0.69, 35.22], [-2.22, 3.52, 35.22], [-9.61, 4.91, 34.46], [-9.61, 2.13, 34.47], [-6.93, 4.96, 34.49], [-6.92, 2.07, 34.5], [-0.91, 4.94, 34.44], [-0.91, 2.09, 34.44], [-3.62, 4.92, 34.45], [-3.62, 2.12, 34.45], [-8.22, 3.52, 33.66], [-8.29, 0.69, 33.61], [-11.36, 3.52, 33.41], [-5.18, 0.69, 33.48], [-9.5, 3.51, 32.03], [-6.93, 0.72, 31.98], [-6.96, 3.49, 32.06], [-9.46, 0.72, 31.88], [-8.2, 2.14, 31.1], [-8.18, 4.89, 31.13]], "relaxed_positions_A": [[-6.0, 2.42, 7.47], [-8.0, 1.23, 6.8], [-7.99, 0.01, 8.96], [-6.0, 4.25, 9.06], [-5.99, 2.81, 11.05], [-7.99, 1.39, 11.02], [-7.99, 0.0, 13.04], [-5.99, 4.24, 13.04], [-5.99, 2.82, 15.03], [-7.99, 1.41, 15.03], [-7.99, 0.0, 17.03], [-5.99, 4.24, 17.03], [-5.99, 2.82, 19.03], [-7.99, 1.41, 19.03], [-7.99, 0.0, 21.03], [-5.99, 4.24, 21.03], [-5.99, 2.82, 23.02], [-7.99, 1.41, 23.02], [-7.99, 5.58, 24.93], [-5.96, 4.24, 25.01], [-6.05, 2.89, 27.05], [-7.99, 1.46, 26.79], [-8.02, 0.27, 28.81], [-6.21, 4.1, 29.17], [-2.0, 2.42, 7.47], [-4.0, 1.23, 6.8], [-4.0, 0.01, 8.96], [-2.0, 4.25, 9.06], [-2.0, 2.81, 11.05], [-4.0, 1.39, 11.02], [-3.99, 0.0, 13.04], [-2.0, 4.24, 13.04], [-2.0, 2.82, 15.03], [-3.99, 1.41, 15.03], [-3.99, 0.0, 17.03], [-2.0, 4.24, 17.03], [-2.0, 2.82, 19.03], [-3.99, 1.41, 19.03], [-3.99, 0.0, 21.03], [-2.0, 4.24, 21.03], [-2.0, 2.82, 23.02], [-3.99, 1.41, 23.02], [-3.97, 0.02, 25.04], [-2.01, 4.2, 25.09], [-2.01, 2.81, 27.17], [-4.05, 1.41, 27.09], [-4.07, 5.2, 28.7], [-2.03, 4.04, 29.35], [-9.99, 2.42, 7.47], [-0.01, 1.23, 6.8], [-0.0, 0.01, 8.96], [-9.99, 4.25, 9.06], [-9.99, 2.81, 11.05], [-0.0, 1.39, 11.02], [-11.98, 0.0, 13.04], [-9.99, 4.24, 13.04], [-9.99, 2.82, 15.03], [0.0, 1.41, 15.03], [0.0, 0.0, 17.03], [-9.99, 4.24, 17.03], [-9.99, 2.82, 19.03], [-11.98, 1.41, 19.03], [-11.98, 0.0, 21.03], [-9.99, 4.24, 21.03], [-9.99, 2.82, 23.02], [0.0, 1.41, 23.02], [-0.04, 0.02, 25.03], [-10.03, 4.25, 25.0], [-9.95, 2.85, 27.0], [-11.97, 1.4, 27.09], [0.01, 5.18, 28.68], [-9.84, 4.05, 29.12], [-2.27, 2.1, 58.02], [-2.27, 4.92, 58.02], [-3.56, 0.68, 57.31], [-0.97, 3.51, 57.32], [-0.92, 0.68, 57.29], [-3.61, 3.51, 57.29], [-11.15, 0.68, 55.69], [-5.36, 3.5, 55.68], [-2.3, 0.68, 55.58], [-2.23, 3.51, 55.58], [-9.61, 4.9, 54.75], [-9.61, 2.11, 54.75], [-6.9, 4.93, 54.75], [-6.9, 2.08, 54.75], [-0.92, 4.95, 54.75], [-0.92, 2.07, 54.75], [-3.6, 4.9, 54.75], [-3.6, 2.12, 54.75], [-8.21, 3.5, 53.97], [-8.3, 0.68, 53.97], [-11.27, 3.5, 53.77], [-5.24, 0.68, 53.77], [-2.26, 2.1, 53.04], [-2.26, 4.92, 53.04], [-9.53, 3.51, 52.31], [-6.98, 0.68, 52.31], [-6.95, 3.51, 52.3], [-9.56, 0.68, 52.3], [-3.58, 0.68, 52.2], [-0.95, 3.51, 52.2], [-0.98, 0.68, 52.19], [-3.54, 3.51, 52.19], [-8.25, 2.1, 51.45], [-8.25, 4.92, 51.45], [-11.21, 0.68, 50.71], [-5.3, 3.5, 50.71], [-2.3, 0.68, 50.52], [-2.22, 3.51, 50.52], [-9.6, 4.9, 49.74], [-9.6, 2.12, 49.74], [-6.9, 4.94, 49.74], [-6.91, 2.07, 49.75], [-0.91, 4.94, 49.67], [-0.91, 2.07, 49.67], [-3.61, 4.9, 49.67], [-3.61, 2.12, 49.66], [-8.21, 3.5, 48.89], [-8.3, 0.68, 48.89], [-11.29, 3.51, 48.7], [-5.22, 0.68, 48.7], [-2.26, 2.09, 47.96], [-2.26, 4.92, 47.96], [-9.53, 3.51, 47.23], [-6.98, 0.68, 47.23], [-6.94, 3.51, 47.2], [-9.57, 0.68, 47.2], [-3.58, 0.68, 47.12], [-0.94, 3.51, 47.12], [-0.98, 0.68, 47.09], [-3.54, 3.51, 47.09], [-8.25, 2.1, 46.36], [-8.25, 4.92, 46.36], [-11.21, 0.68, 45.62], [-5.3, 3.5, 45.62], [-2.3, 0.68, 45.43], [-2.22, 3.51, 45.43], [-9.6, 4.9, 44.65], [-9.6, 2.12, 44.65], [-6.9, 4.94, 44.65], [-6.91, 2.07, 44.66], [-0.91, 4.94, 44.58], [-0.91, 2.07, 44.58], [-3.61, 4.9, 44.58], [-3.61, 2.12, 44.57], [-8.21, 3.5, 43.8], [-8.3, 0.68, 43.8], [-11.29, 3.51, 43.61], [-5.22, 0.68, 43.61], [-2.26, 2.09, 42.87], [-2.26, 4.92, 42.87], [-9.53, 3.51, 42.14], [-6.98, 0.68, 42.14], [-6.94, 3.51, 42.11], [-9.57, 0.68, 42.11], [-3.58, 0.68, 42.03], [-0.94, 3.51, 42.03], [-0.98, 0.68, 42.0], [-3.54, 3.51, 42.0], [-8.25, 2.1, 41.27], [-8.25, 4.92, 41.27], [-11.21, 0.68, 40.53], [-5.3, 3.5, 40.53], [-2.3, 0.68, 40.34], [-2.22, 3.51, 40.34], [-9.6, 4.9, 39.56], [-9.6, 2.12, 39.56], [-6.9, 4.94, 39.56], [-6.91, 2.07, 39.56], [-0.91, 4.94, 39.49], [-0.91, 2.07, 39.49], [-3.61, 4.9, 39.49], [-3.61, 2.12, 39.48], [-8.21, 3.5, 38.71], [-8.3, 0.68, 38.71], [-11.29, 3.51, 38.52], [-5.22, 0.68, 38.52], [-2.26, 2.09, 37.78], [-2.26, 4.92, 37.78], [-9.54, 3.51, 37.06], [-6.97, 0.68, 37.06], [-6.93, 3.51, 37.03], [-9.58, 0.68, 37.03], [-3.55, 0.68, 36.93], [-0.97, 3.51, 36.94], [-1.01, 0.68, 36.9], [-3.51, 3.51, 36.9], [-8.26, 2.09, 36.2], [-8.26, 4.92, 36.2], [-11.22, 0.68, 35.44], [-5.28, 3.51, 35.45], [-2.29, 0.68, 35.22], [-2.22, 3.51, 35.22], [-9.6, 4.89, 34.49], [-9.6, 2.11, 34.49], [-6.9, 4.95, 34.51], [-6.9, 2.06, 34.52], [-0.9, 4.93, 34.46], [-0.9, 2.09, 34.46], [-3.6, 4.91, 34.47], [-3.6, 2.11, 34.47], [-8.2, 3.5, 33.69], [-8.28, 0.68, 33.62], [-11.33, 3.5, 33.48], [-5.16, 0.69, 33.52], [-9.49, 3.49, 32.06], [-6.9, 0.7, 32.01], [-6.94, 3.48, 32.07], [-9.47, 0.7, 31.9], [-8.19, 2.14, 31.15], [-8.17, 4.86, 31.17]], "largest_force_eV_per_A": 0.057}, "notes_on_the_results": {"warnings": ["The slab of CaNb₂O₄ carries a field, by which its levels are put 0.26 eV higher at the interface than in its middle. The values are less sure for that.", "Alone, the slab of CaNb₂O₄ has states deep in its gap, as a face that isn't fully reconstructed does. Its bare levels, the dipole and the work may therefore be far from a real surface's, and so may the line-up where the crystals hardly bond.", "The joined cell has next to no gap in r²SCAN, so the offsets depend on how the states there are filled.", "Alone, the slab of CaNb₂O₄ has rearranged, moving an atom of O by 2.2 Å. Its bare levels are that slab's, and the work is measured against it.", "The joined cell is the search's own, and wasn't started again from the lower bare film, so it may not be the lowest. A lower one would have a higher work, and could have another line-up and dipole.", "The comparison with measurements had each search's own bare slabs and joined cell, so it doesn't test a work that is found this way."]}, "run_times": ["structure search with the learned potential PET-MAD and D3 (212 atoms): 611 s on 16 vCPUs (AMD EPYC).", "r²SCAN+rVV10 potentials and edges of a bulk crystal in our DFT code, 2 runs (2 to 28 atoms): 9 to 12 s each on 16 vCPUs (Intel Xeon).", "HSE06 band edges of a bulk crystal in our DFT code (2 atoms): 11 s on 16 vCPUs (Intel Xeon).", "HSE06 band edges of a bulk crystal in our DFT code (28 atoms): 9 s on 60 vCPUs (AMD EPYC).", "r²SCAN+rVV10 relaxation of a slab in our DFT code, 5 runs (72 to 212 atoms): 47 to 1,698 s each on 16 vCPUs (AMD EPYC, Intel Xeon).", "r²SCAN+rVV10 single point of a slab in our DFT code, 5 runs (72 to 212 atoms): 69 to 547 s each on 16 vCPUs (AMD EPYC).", "r²SCAN+rVV10 relaxation of the film that starts from the table's slab in our DFT code (140 atoms): 783 s on 16 vCPUs (Intel Xeon).", "r²SCAN+rVV10 single point of the film that starts from the table's slab in our DFT code (140 atoms): 347 s on 16 vCPUs (Intel Xeon).", "HSE06 band edges of GaAs, at listed points and over the zone, in our DFT code (2 atoms): 12 s on 16 vCPUs (AMD EPYC).", "HSE06 band edges of CaNb₂O₄, at listed points and over the zone, in our DFT code (28 atoms): 26 s on 16 vCPUs (AMD EPYC)."]}